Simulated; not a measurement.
{"series": "Thermal ALD from MoO2Br2 and Si2Cl6 and then H2", "what_changes": "the film or its face", "about": "These values are gathered from the members' own records, and the series may have further members that aren't given here. A pair of members is compared in the methods that have both. The methods disagree on it if two put it in opposite orders, each by more than any stated margin, and it's otherwise too close to tell if one is within that margin. Signs are counted likewise. A percentage is null where the mean size is within the margin. Agreement between methods doesn't show that they're right.", "quantities": [{"quantity": "the width of the film's window of self-limited growth up to 400 °C, in K (25 for each temperature in it)", "methods_and_checks": ["Our own mean-field simulations of thermal ALD on one face of the film, every 25 °C from 50 to 650 °C, with rate constants from plane-wave DFT: rev-vdW-DF2's structures and vibrations, and each functional's single points. Doses are 10 Pa of the precursor for 2 s and 100 Pa of each co-reactant for 10 s. optB88-vdW is close kin to rev-vdW-DF2, and RPBE has no dispersion, which can give a molecule a false barrier to landing. The model has only the film's own surface and buries free carbon only where a quantity says so, so it can miss the decomposition that ends a real window. It assumes that by-products never return, so that an uphill cycle can run, that a dose of Si or B limits itself, and that just one layer of a compound film can react in a cycle, and mixes freely. It also assumes that H and a co-reactant's own species don't crowd the precursor's, though in DFT's layers they do. Many windows rest on that, so a note gives rev-vdW-DF2's value with shared crowding where it differs. Each cycle has its own list of steps, whose choice can change a carbon-bearing precursor's growth hundreds of times, and decide whether there is any. A full layer can jam, since a step's products need their whole size in it, which can give a false lack of growth. Growth can be very sensitive to those sizes: making one residue 7% smaller cut one cycle's a hundredfold, and giving fragments that differ only in H their own sizes, in place of one, moved some onsets by over 200 K, in several functionals alike. Growth counts as the film's where it's near its composition, the precursor doesn't go on depositing with its residues, and no one foreign solid stays favoured, with over one atom a nm² of its foreign elements on the face, through all the doses (in unlimited growth, the precursor's) of the last cycle, or of most of the last ones where they swing. One usually is after some dose, so a real film may be impure. Growth doesn't count as self-limited where a longer dose of the precursor, or of a co-reactant with Al or Zn, was found to raise the deposit steeply, to several layers. All four functionals put every checked deposition from a halide, a carbonyl or RuO4 too far uphill, by about half of its enthalpy's mean size, so a lack of growth, or etching, may be false even where they agree. This model missed our pass mark against published processes (70% of each outcome right, and temperatures within 50 K, better than guessing their median and 75% in order). So did an earlier version, whose cases guided its changes. It ran at its own doses, on flat faces, and is fitted to no case, but wasn't built blind to any. Growth counted, self-limited or not, at any temperature that the paper tried, unless one foreign solid stayed favoured. The figures are rev-vdW-DF2's. Its new cases are too few for a pass. Of 6 processes that grew the metal, it grew it in 3, but all of those are just old cases with one more dose. In 6 that grew an oxide or a nitride, it grew no metal, but nothing else either. For 7 precursors, its temperatures of decomposition were a mean 219 K from the published ones (42% of the absolute temperature; +162 K with its sign), or 120 K (23%; +40 K) if their carbon can become graphite, against 85 K for guessing their median. Many of the published ones are only upper bounds, and one is disputed. On the old cases, which are no test of the changes, it grew the metal in 19 of the 24 that did (RPBE in 4, and rev-vdW-DF2 in 2 if every adsorbate crowds every other), and wrongly in 3 of the 11 that didn't. It was off by 78 K (16%; +58 K) in 18 lowest reported temperatures of growth, against 47 K for guessing, and by 267 K (50%; +255 K) in 8 of decomposition, or 126 K (24%; +37 K) with graphite, against 86 K. Temperatures outside 50 to 650 °C count as those ends, and without graphite 9 of the 15 precursors didn't decompose below 650 °C. Most of the processes that grew the metal burn the ligands of Ru, Rh or Ir, and none confirms the model's growth from a chloride, or of a silicide or an aluminide. The model also missed our pass mark on published processes for Co, Cu, Ni, Pt, W and four nitrides, with no silicide or aluminide among them. They were listed beforehand, but the model was then changed after runs on closely related cycles, and a few weren't calculated. In rev-vdW-DF2 it grew the metal in 13 of 15 that did (7 if every adsorbate crowds every other, and 4 in RPBE), though two of those were only a Cu precursor's own decomposition. The count stayed at 13 until more of nitrogen's steps were added, which made it 14, but that came after these results had been seen, so the gain is no test. It grew the metal in just 2 of 12 more that had been set aside as poorer tests. It grew a conducting nitride in 2 of 10 that did, and only from 450 °C. Of 28 that gave an oxide, another nitride or nothing, it wrongly grew the conductor in 11 (4 with that crowding), and nothing in 14. With O₂ or O₃ as the only co-reactant, all 12 processes of Co, Cu, Ni and W really gave oxides, but it gave the metal in 7. It was off by a mean 122 K (23% of the absolute temperature; +89 K with its sign) in 11 lowest reported temperatures of growth, most of all on the nitrides, against 79 K for guessing their median. In 11 temperatures of decomposition, many only bounds and none on Cu or Ni, it was off by 264 K (51%; +264 K), or 135 K (26%; +84 K) with graphite, against 66 K. Those figures count as 650 °C the 2 that didn't grow below that, and the 7 that didn't decompose (1 with graphite)."], "members": [{"member": "Mo₃Si(110)", "note": "SiO leaves as fast as its vapour pressure in the model allows at 550 to 650 °C in rev-vdW-DF2; 575 to 650 °C in optB88-vdW; 425 °C in RPBE. That rate is an upper bound, and the pressure can be several powers of ten off, so any etching, onset or end of growth there is unsure. In rev-vdW-DF2 at 300 to 400 °C a dose converts or removes nearly all of the main solid in the one layer within reach, so with a deeper reach it might go on. Near or below the simulated amounts of O*, DFT's layers rebuild the face or react, so their saturation is unsure, and a real face may go on reacting.", "rev-vdW-DF2": 0.0, "r²SCAN+rVV10": 0.0, "optB88-vdW": 0.0, "RPBE": 0.0}, {"member": "Mo₅Si₃(110)", "note": "MoOBr2 or SiO leaves as fast as its vapour pressure in the model allows at 550 to 575 °C in rev-vdW-DF2; 375 °C in r²SCAN+rVV10; 575 °C in optB88-vdW. That rate is an upper bound, and the pressure can be several powers of ten off, so any etching, onset or end of growth there is unsure. Near or below the simulated amounts of O*, DFT's layers rebuild the face or react, so their saturation is unsure, and a real face may go on reacting.", "rev-vdW-DF2": 0.0, "r²SCAN+rVV10": 0.0, "optB88-vdW": 0.0, "RPBE": 0.0}, {"member": "hexagonal MoSi₂(10-11)", "note": "MoOBr3 or SiO leaves as fast as its vapour pressure in the model allows at 550 to 625 °C in rev-vdW-DF2; 75 and 550 to 600 °C in optB88-vdW. That rate is an upper bound, and the pressure can be several powers of ten off, so any etching, onset or end of growth there is unsure. Near or below the simulated amounts of O*, DFT's layers rebuild the face or react, so their saturation is unsure, and a real face may go on reacting.", "rev-vdW-DF2": 0.0, "r²SCAN+rVV10": 0.0, "optB88-vdW": 0.0, "RPBE": 0.0}, {"member": "tetragonal MoSi₂(110)", "note": "MoO2Br or MoOBr2 or MoOBr3 or SiO leaves as fast as its vapour pressure in the model allows at 550 to 650 °C in rev-vdW-DF2; 375 and 500 to 550 °C in r²SCAN+rVV10; 75 and 500 to 650 °C in optB88-vdW; 425 to 525 °C in RPBE. That rate is an upper bound, and the pressure can be several powers of ten off, so any etching, onset or end of growth there is unsure. Up to 400 °C the film is etched as MoO2Cl2 in only some functionals (375 to 400 °C in RPBE), so that may be their error.", "rev-vdW-DF2": 0.0, "r²SCAN+rVV10": 0.0, "optB88-vdW": 0.0, "RPBE": 0.0}, {"member": "tetragonal MoSi₂(112)", "note": "SiO leaves as fast as its vapour pressure in the model allows at 550 to 625 °C in rev-vdW-DF2; 550 to 625 °C in optB88-vdW; 450 °C in RPBE. That rate is an upper bound, and the pressure can be several powers of ten off, so any etching, onset or end of growth there is unsure. Near or below the simulated amounts of O*, DFT's layers rebuild the face or react, so their saturation is unsure, and a real face may go on reacting.", "rev-vdW-DF2": 0.0, "r²SCAN+rVV10": 0.0, "optB88-vdW": 0.0, "RPBE": 0.0}], "agreement": {"margin": 25.0, "all methods but RPBE": {"on_each_member's_sign": {"agree": 0, "disagree": 0, "too_close_to_tell": 5}, "on_each_pair's_order": {"agree": 0, "disagree": 0, "too_close_to_tell": 10}}, "all methods": {"on_each_member's_sign": {"agree": 0, "disagree": 0, "too_close_to_tell": 5}, "on_each_pair's_order": {"agree": 0, "disagree": 0, "too_close_to_tell": 10}}, "r²SCAN+rVV10 against rev-vdW-DF2": {"on_each_member's_sign": {"agree": 0, "disagree": 0, "too_close_to_tell": 5}, "on_each_pair's_order": {"agree": 0, "disagree": 0, "too_close_to_tell": 10}, "mean_difference": 0.0, "mean_absolute_difference_as_percent_of_the_mean_size": null, "mean_absolute_difference_in_changes_between_members_as_percent_of_their_mean_size": null}, "optB88-vdW against rev-vdW-DF2": {"on_each_member's_sign": {"agree": 0, "disagree": 0, "too_close_to_tell": 5}, "on_each_pair's_order": {"agree": 0, "disagree": 0, "too_close_to_tell": 10}, "mean_difference": 0.0, "mean_absolute_difference_as_percent_of_the_mean_size": null, "mean_absolute_difference_in_changes_between_members_as_percent_of_their_mean_size": null}, "RPBE against rev-vdW-DF2": {"on_each_member's_sign": {"agree": 0, "disagree": 0, "too_close_to_tell": 5}, "on_each_pair's_order": {"agree": 0, "disagree": 0, "too_close_to_tell": 10}, "mean_difference": 0.0, "mean_absolute_difference_as_percent_of_the_mean_size": null, "mean_absolute_difference_in_changes_between_members_as_percent_of_their_mean_size": null}}}]}